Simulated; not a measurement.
{"formula": "Pt5GaSn", "space_group": "P4/mmm", "property": "plasma frequency and Fermi velocity", "method": {"name": "r²SCAN", "program": "The DFT code and BoltzTraP2 26.3.1", "known_error": "In our tests on 28 metals, its plasma frequencies missed the measured ones by 13% in the median and were mostly too high, most of all in the magnets Fe and FeSn, at 1.7 and 2.6 times the measured."}, "notes": ["BoltzTraP2 interpolated the bands from 1092 irreducible k-points. The sums over the Fermi surface are at 300 K, without spin–orbit coupling. The plasma frequency is Drude's, unscreened. All electrons are taken to have one mean free path λ, which isn't calculated. Correlations that make electrons heavier are left out."], "structure": {"cell": {"a": 3.934, "c": 7.61}, "sites": [["Pt", "1a", 0, 0, 0], ["Pt", "4i", 0, 0.5, 0.2523], ["Ga", "1c", 0.5, 0.5, 0], ["Sn", "1b", 0, 0, 0.5]], "relaxed_in": "r²SCAN", "starting_structure": "a guess, made by putting other elements into a known structure and scaling its cell"}, "values": {"plasma_frequency_eV": 4.07, "rms_fermi_velocity_1e5_m_per_s": 4.83, "resistivity_times_mean_free_path_1e-16_ohm_m2": 17.1, "lowest_plasma_frequency_eV": 3.69, "highest_plasma_frequency_eV": 4.25, "resistivity_times_mean_free_path_along_best_axis_1e-16_ohm_m2": 15.2, "resistivity_times_mean_free_path_along_worst_axis_1e-16_ohm_m2": 22.6}, "ground_state": {"method": "r²SCAN", "program": "dft", "energy_above_hull_meV_per_atom": 57, "magnetic_order": "none"}, "notes_on_the_results": {"notes": ["The plasma frequency is 4.25 eV in the ab plane and 3.69 along c, with a root mean square of 4.07. On their own k-mesh, these sums have 0.46 states per eV and atom at the Fermi level.", "The resistivity times λ is 15.2 × 10⁻¹⁶ Ω m² in the ab plane and 22.6 along c, with a harmonic mean of 17.1."]}, "run_times": {"this_property": ["r²SCAN single point with band energies, 2 runs (7 atoms, 384 k-points): 15 s (bands at 72 k-points) and 16 s (bands at 175 k-points) on 4 vCPUs (AMD EPYC).", "r²SCAN single point with band energies, 5 runs (7 atoms, 384 k-points): from 9 s (bands at 405 k-points) to 13 s (bands at 1,092 k-points) on 16 vCPUs (AMD EPYC), summing to 55 s.", "BoltzTraP2, band interpolation and Boltzmann transport, 4 runs (7 atoms, 6 bands): from 6 s (72 irreducible k-points) to 15 s (1,092 irreducible k-points) on 4 vCPUs (AMD EPYC), summing to 37 s.", "Together these used 19 vCPU-minutes."]}}